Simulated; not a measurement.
{"formula": "Y3S4", "space_group": "I4/mmm", "property": "plasma frequency and Fermi velocity", "method": {"name": "r²SCAN", "program": "The DFT code and BoltzTraP2 26.3.1", "known_error": "In our tests on 28 metals, its plasma frequencies missed the measured ones by 13% in the median and were mostly too high, most of all in the magnets Fe and FeSn, at 1.7 and 2.6 times the measured."}, "notes": ["BoltzTraP2 interpolated the bands from 301 irreducible k-points. The sums over the Fermi surface are at 300 K, without spin–orbit coupling. The plasma frequency is Drude's, unscreened. All electrons are taken to have one mean free path λ, which isn't calculated. Correlations that make electrons heavier are left out."], "caution": "The crystal's structure or ground state is in some doubt; see the notes after the results.", "structure": {"cell": {"a": 5.504, "c": 10.952}, "sites": [["Y", "2a", 0, 0, 0], ["Y", "4d", 0, 0.5, 0.25], ["S", "4c", 0, 0.5, 0], ["S", "4e", 0, 0, 0.249]], "relaxed_in": "r²SCAN", "starting_structure": "a guess, made by putting other elements into another crystal's structure, and relaxing or resizing it with learned potentials"}, "values": {"plasma_frequency_eV": 3.69, "rms_fermi_velocity_1e5_m_per_s": 7.28, "resistivity_times_mean_free_path_1e-16_ohm_m2": 26.8, "lowest_plasma_frequency_eV": 3.01, "highest_plasma_frequency_eV": 3.98, "resistivity_times_mean_free_path_along_best_axis_1e-16_ohm_m2": 24.0, "resistivity_times_mean_free_path_along_worst_axis_1e-16_ohm_m2": 35.1}, "ground_state": {"method": "r²SCAN", "program": "dft", "energy_above_hull_meV_per_atom": 37, "magnetic_order": "none"}, "notes_on_the_results": {"notes": ["The plasma frequency is 3.98 eV in the ab plane and 3.01 along c, with a root mean square of 3.69. On their own k-mesh, these sums have 0.23 states per eV and atom at the Fermi level.", "The resistivity times λ is 24.0 × 10⁻¹⁶ Ω m² in the ab plane and 35.1 along c, with a harmonic mean of 26.8.", "The remaining notes are on the crystal's structure and ground state.", "Another structure of this formula, one built by analogy with a form of Y₃Se₂S₂, in space group C2/m, lies 37 meV per atom below the crystal."]}, "run_times": {"this_property": ["r²SCAN single point with band energies, 2 runs (7 atoms, 245 k-points): 11 s (bands at 50 k-points) and 13 s (bands at 114 k-points) on 4 vCPUs (Intel Xeon).", "r²SCAN single point with band energies, 3 runs (7 atoms, 245 k-points): from 6 s (bands at 320 k-points) to 22 s (bands at 301 k-points) on 16 vCPUs, summing to 35 s.", "BoltzTraP2, band interpolation and Boltzmann transport, 3 runs (7 atoms, 3 bands): from 5 s (50 irreducible k-points) to 6 s (114 irreducible k-points) on 4 vCPUs (Intel Xeon), summing to 16 s.", "Together these used 12 vCPU-minutes."]}}